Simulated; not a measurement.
{"formula": "TlInP2S7", "space_group": "C2", "property": "band gap", "method": {"name": "HSE06, without phonons or spin–orbit coupling, but for the values that name the coupling", "program": "dft", "known_error": "In our tests on 150 semiconductors to which it gave 1 to 4 eV, HSE06 missed the measured gap by 0.3 eV on average, and was up to about 1 eV too narrow in ionic ones."}, "notes": ["HSE06's band edges were sought on its k-mesh, at points where the ground state's bands lie at or near their edges, and where its own levels pointed to a narrower gap. So a place that symmetry doesn't fix is usually taken from those bands, and is only rough.", "The change that spin–orbit coupling makes to the gap is from HSE06 made self-consistent with it.", "Coordinates of k are in the reciprocal axes of the conventional cell."], "values": {"band_gap_eV": 2.89, "gap_type": "indirect", "valence_top_at": "near k = (0.25, 0, −0.5)", "conduction_bottom_at": "Γ", "least_direct_gap_eV": 3.06, "least_direct_gap_at": "Γ", "band_gap_with_spin_orbit_eV": 2.85, "least_direct_gap_with_spin_orbit_eV": 3.02}, "structure": {"cell": {"a": 8.727, "b": 9.953, "c": 6.213, "beta": 97.35}, "sites": [["Tl", "2a", 0, 0, 0], ["In", "2b", 0, 0.5977, 0.5], ["P", "4c", 0.1982, 0.2588, 0.5914], ["S", "2b", 0, 0.133, 0.5], ["S", "4c", 0.1419, 0.4209, 0.7606], ["S", "4c", 0.174, 0.6358, 0.1959], ["S", "4c", 0.1969, 0.7873, 0.6747]], "relaxed_in": "r²SCAN+rVV10", "starting_structure": "a guess, made by putting other elements into another crystal's structure, and relaxing or resizing it with learned potentials"}, "ground_state": {"method": "r²SCAN+rVV10", "program": "dft", "energy_above_hull_meV_per_atom": 2, "band_gap_eV": 2.22, "band_gap_with_spin_orbit_eV": 2.18, "magnetic_order": "none"}, "run_times": {"this_property": ["HSE06 single point with band energies, 2 runs (11 atoms): 11 s (18 k-points, bands at 1 k-point) and 40 s (36 k-points, bands at 7 k-points) on 16 vCPUs.", "HSE06+SOC single point with band energies (11 atoms, 18 k-points, bands at 1 k-point): 63 s on 16 vCPUs (Intel Xeon).", "Together these used 30 vCPU-minutes."]}}